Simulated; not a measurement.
{"material": "Fd-3m C(100) on Pca2₁ ZrO₂(100)", "family": "junctions of semiconductors and insulators", "design": {"substrate": "ZrO2 Pca2_1", "film": "C", "fit": 1}, "method": "One abrupt interface between two stoichiometric slabs in vacuum, at 0 K, with the film strained to the substrate. Indices are on the axes of each space group's standard setting. Each crystal was relaxed beforehand in r²SCAN+rVV10 in VASP. The learned potential PET-MAD ranked its faces and endings, and with D3 chose the arrangement, and but for magnetic metals and some other magnets set the film's thinning and inner displacements and each slab's far face, which DFT holds as they are. r²SCAN+rVV10 in our DFT code (PAW, 480 eV, dipole correction) relaxed up to 6 Å on each side of the interface, and the same atoms of each slab alone, for up to three pairs of endings. The values are those of the pair with the highest work of separation less the cost of its two cuts, which is the potential's less what the bare slabs gain in DFT. Band edges are those of the unstrained bulk crystals in HSE06, plus any spin–orbit shift from r²SCAN in VASP, lined up by the atoms' potentials in each slab's middle, and followed to the interface along any field there.", "check_against_measurements": {"summary": "The valence offsets were compared with published measurements on 103 pairs, whatever face was measured, and the conduction offsets on 40, many of them derived from measured gaps. They were 0.91 and 0.93 eV off (root mean square). Half of the valence offsets were within 0.38 eV, but 19 missed by over 1 eV, and the worst by 3.9 eV. Sorted afterwards, those with a face that is said to be made neutral by a partly filled plane, or with a warning of a field, did no better than predicting no change, and those with a gap of over 6 eV were about 1.2 eV off. The work and the dipole are unchecked. About a fifth of the library was added after this comparison: most of its magnets, ordered alloys and semimetals, every crystal of over 24 atoms, and those with Pr, Nd or a noble gas.", "properties": {"valence offset": {"bar": "missed, with a mean error in a change of 0.92 eV, against a bar of 0.35 and 1.76 for predicting no change", "least_change_taken_as_resolved": "0.95 eV"}, "conduction offset": {"bar": "missed, with a mean error in a change of 0.70 eV, against a bar of 0.35 and 1.42 for predicting no change", "least_change_taken_as_resolved": "0.95 eV"}}}, "known_limit": "Our DFT code often warns that a k-mesh, which is shifted off Γ, lacks the crystal's symmetry. For 107 bulk crystals with that warning, the HSE06 gaps were within 0.1 eV of VASP's. Its effect on the slabs is untested.", "warnings": ["Nothing tests how far the two crystals would react in time, or whether this interface could be grown. Other faces, endings or oxygen contents can give very different values."], "caution": "Some of these results are doubtful; see the notes after them.", "substrate": {"formula": "ZrO2", "space_group": "Pca2_1", "lattice_lengths_A": [5.272, 5.064, 5.085], "face": "(100)", "cells_in_the_ending": 1, "outer_planes_before_relaxing": "O, O at 0.5 Å, Zr at 1.1 Å, Zr at 1.4 Å (the cut goes through a plane of O₂, and leaves it partly filled, with O)", "on_the_relaxed_bare_face": "each element's outermost atom lies at a depth of 0.0 Å for O and 0.9 Å for Zr", "hse06_gap_eV": 5.5, "r2scan_rvv10_gap_without_spin_orbit_coupling_eV": 4.39, "spin_orbit_coupling_included": true, "bare_ionisation_energy_eV": 8.54, "bare_electron_affinity_eV": 3.04}, "film": {"formula": "C", "space_group": "Fd-3m", "lattice_lengths_A": [3.559, 3.559, 3.559], "face": "(100)", "cells_in_the_ending": 1, "outer_planes_before_relaxing": "C, C at 0.9 Å, C at 1.8 Å, C at 2.7 Å", "note": "The lattice lengths are the unstrained crystal's, and the bare levels the strained film's.", "hse06_gap_eV": 5.3, "r2scan_rvv10_gap_without_spin_orbit_coupling_eV": 4.34, "spin_orbit_coupling_included": false, "bare_ionisation_energy_eV": 6.72, "bare_electron_affinity_eV": 1.41}, "fit": "4 cells of C(100) on 1 of ZrO₂(100), with [01-1] along [010], in 25.8 Å² and 114 atoms; the film is strained by +1.0% and +0.6% in the plane and −0.1% along its normal", "values": {"valence_offset_eV": 3.37, "conduction_offset_eV": 3.18, "work_of_separation_J_per_m2": 2.82, "shortest_distance_across_A": 1.43, "interface_dipole_eV": 1.55, "alignment": "staggered (type II), with the lower conduction edge in ZrO₂ and the higher valence edge in C"}, "standard_errors": {}, "definitions": {"valence_offset_eV": "The film's valence edge less the substrate's.", "conduction_offset_eV": "The film's conduction edge less the substrate's.", "work_of_separation_J_per_m2": "The energy to part the interface into two relaxed slabs, with the film still strained.", "shortest_distance_across_A": "The shortest distance between an atom of the substrate and one of the film.", "interface_dipole_eV": "How far joining raises the film's levels against the substrate's, from where a common vacuum level puts them."}, "search": ["the learned potential PET-MAD, with D3's dispersion, relaxed 32 placings, and has a work of separation of 2.56 J/m² for this one", "ZrO₂ ends, before relaxing and in one cell of its face, in O, O at 0.5 Å, Zr at 1.1 Å, Zr at 1.4 Å (the cut goes through a plane of O₂, and leaves it partly filled, with O)", "C ends, before relaxing and in one cell of its face, in C, C at 0.9 Å, C at 1.8 Å, C at 2.7 Å", "the far face of C, away from the interface, is capped with hydrogen, which the count of atoms includes"], "other_endings": [], "bonding": "shortest distance across 1.43 Å (C–O, the film's atom first); contacts within 1.17 times their covalent radii and 0.7 Å of both atoms' shortest: C–O 7.8 per nm² at 1.43–1.45 Å, C–Zr 7.8 per nm² at 2.30–2.41 Å", "structure": {"cell_A": [[5.064, 0.0, 0.0], [0.0, 5.085, 0.0], [0.0, 0.0, 48.0]], "symbols": "O O Zr Zr O O O O Zr Zr O O O O Zr Zr O O O O Zr Zr O O O O Zr Zr O O O O Zr Zr O O O O Zr Zr O O C C C C C C C C C C C C C C C C H H C C C C C C C C C C C C C C C C H H C C C C C C C C C C C C C C C C H H C C C C C C C C C C C C C C C C H H", "substrate_atoms": 42, "positions_from_the_learned_potential_A": [[0.03, 3.84, 7.4], [2.51, 1.14, 7.58], [1.22, 2.55, 8.35], [3.83, 5.04, 8.5], [2.74, 3.48, 9.2], [0.1, 1.27, 9.46], [0.11, 3.8, 10.0], [2.77, 0.86, 10.33], [3.85, 2.54, 10.94], [1.19, 5.06, 11.23], [2.21, 3.31, 11.83], [4.89, 1.26, 12.25], [4.88, 3.8, 12.57], [2.17, 0.71, 13.04], [1.18, 2.55, 13.57], [3.88, 0.01, 13.9], [2.89, 3.25, 14.43], [0.19, 1.27, 14.96], [0.19, 3.81, 15.15], [2.89, 0.71, 15.67], [3.88, 2.55, 16.21], [1.18, 0.01, 16.53], [2.17, 3.25, 17.07], [4.87, 1.27, 17.6], [4.87, 3.81, 17.78], [2.17, 0.71, 18.31], [1.18, 2.55, 18.85], [3.88, 0.01, 19.17], [2.89, 3.25, 19.71], [0.18, 1.26, 20.24], [0.2, 3.78, 20.48], [2.85, 0.78, 20.91], [3.86, 2.54, 21.48], [1.18, 0.02, 21.77], [2.43, 3.55, 22.59], [4.88, 1.23, 22.82], [5.02, 3.74, 23.11], [2.26, 0.97, 23.41], [1.1, 2.46, 24.2], [3.68, 4.96, 24.17], [2.99, 3.07, 25.06], [0.33, 0.7, 25.18], [3.04, 1.92, 39.59], [1.78, 1.76, 38.76], [1.78, 0.49, 37.86], [3.04, 0.5, 36.98], [3.04, 1.77, 36.09], [1.78, 1.77, 35.21], [1.78, 0.5, 34.32], [3.04, 0.5, 33.43], [3.04, 1.77, 32.54], [1.78, 1.77, 31.66], [1.78, 0.5, 30.77], [3.04, 0.51, 29.88], [3.04, 1.77, 28.94], [1.78, 1.78, 28.01], [1.79, 0.42, 27.2], [3.07, 0.05, 26.39], [3.04, 2.92, 39.85], [3.05, 1.51, 40.6], [0.51, 1.92, 39.59], [4.31, 1.76, 38.76], [4.31, 0.49, 37.86], [0.51, 0.5, 36.98], [0.51, 1.77, 36.09], [4.31, 1.77, 35.21], [4.31, 0.5, 34.32], [0.51, 0.5, 33.43], [0.51, 1.77, 32.54], [4.31, 1.77, 31.66], [4.31, 0.5, 30.77], [0.51, 0.5, 29.88], [0.51, 1.77, 28.94], [4.31, 1.76, 28.02], [4.3, 0.39, 27.25], [0.5, 0.06, 26.43], [0.51, 2.92, 39.85], [0.52, 1.51, 40.6], [3.04, 4.46, 39.59], [1.78, 4.3, 38.76], [1.78, 3.04, 37.86], [3.04, 3.04, 36.98], [3.04, 4.31, 36.09], [1.78, 4.31, 35.21], [1.78, 3.04, 34.32], [3.04, 3.04, 33.43], [3.04, 4.31, 32.54], [1.78, 4.31, 31.66], [1.78, 3.04, 30.77], [3.04, 3.03, 29.88], [3.04, 4.31, 29.04], [1.77, 4.32, 28.2], [1.77, 3.15, 27.21], [3.04, 3.52, 26.43], [3.04, 0.38, 39.85], [3.05, 4.05, 40.6], [0.51, 4.46, 39.59], [4.31, 4.3, 38.76], [4.31, 3.04, 37.86], [0.51, 3.04, 36.98], [0.51, 4.31, 36.09], [4.31, 4.31, 35.21], [4.31, 3.04, 34.32], [0.51, 3.04, 33.43], [0.51, 4.31, 32.54], [4.31, 4.31, 31.66], [4.31, 3.04, 30.77], [0.51, 3.03, 29.88], [0.51, 4.3, 29.05], [4.31, 4.3, 28.2], [4.33, 3.13, 27.19], [0.52, 3.49, 26.33], [0.51, 0.38, 39.85], [0.52, 4.05, 40.6]], "relaxed_positions_A": [[0.03, 3.84, 7.4], [2.51, 1.14, 7.58], [1.22, 2.55, 8.35], [3.83, 5.04, 8.5], [2.74, 3.48, 9.2], [0.1, 1.27, 9.46], [0.11, 3.8, 10.0], [2.77, 0.86, 10.33], [3.85, 2.54, 10.94], [1.19, 5.06, 11.23], [2.21, 3.31, 11.83], [4.89, 1.26, 12.25], [4.88, 3.8, 12.57], [2.17, 0.71, 13.04], [1.18, 2.55, 13.57], [3.88, 0.01, 13.9], [2.89, 3.25, 14.43], [0.19, 1.27, 14.96], [0.19, 3.81, 15.15], [2.89, 0.71, 15.67], [3.88, 2.55, 16.21], [1.18, 0.01, 16.53], [2.17, 3.25, 17.07], [4.87, 1.27, 17.6], [4.87, 3.81, 17.78], [2.17, 0.71, 18.31], [1.18, 2.55, 18.85], [3.88, 0.01, 19.17], [2.89, 3.25, 19.71], [0.2, 1.26, 20.21], [0.2, 3.79, 20.46], [2.86, 0.78, 20.88], [3.88, 2.53, 21.5], [1.2, 0.01, 21.79], [2.45, 3.56, 22.56], [4.89, 1.23, 22.8], [5.04, 3.74, 23.1], [2.29, 0.98, 23.37], [1.1, 2.44, 24.23], [3.69, 4.96, 24.19], [2.98, 3.08, 25.06], [0.35, 0.7, 25.17], [3.06, 1.9, 39.61], [1.79, 1.75, 38.77], [1.79, 0.48, 37.88], [3.06, 0.48, 37.0], [3.06, 1.75, 36.11], [1.79, 1.75, 35.23], [1.79, 0.48, 34.34], [3.06, 0.48, 33.45], [3.06, 1.75, 32.56], [1.79, 1.75, 31.67], [1.79, 0.48, 30.78], [3.06, 0.49, 29.89], [3.06, 1.76, 28.95], [1.79, 1.76, 28.02], [1.8, 0.4, 27.2], [3.08, 0.04, 26.4], [3.05, 2.91, 39.86], [3.06, 1.49, 40.62], [0.53, 1.9, 39.61], [4.32, 1.75, 38.77], [4.32, 0.48, 37.88], [0.52, 0.48, 37.0], [0.52, 1.75, 36.11], [4.32, 1.75, 35.23], [4.32, 0.48, 34.34], [0.52, 0.48, 33.45], [0.52, 1.75, 32.56], [4.32, 1.75, 31.67], [4.32, 0.48, 30.78], [0.52, 0.49, 29.9], [0.52, 1.75, 28.95], [4.32, 1.75, 28.03], [4.32, 0.38, 27.25], [0.51, 0.05, 26.44], [0.52, 2.91, 39.86], [0.53, 1.49, 40.62], [3.06, 4.44, 39.61], [1.79, 4.29, 38.77], [1.79, 3.02, 37.88], [3.06, 3.02, 37.0], [3.06, 4.3, 36.11], [1.79, 4.3, 35.23], [1.79, 3.02, 34.34], [3.06, 3.02, 33.45], [3.06, 4.3, 32.56], [1.79, 4.3, 31.67], [1.79, 3.02, 30.78], [3.05, 3.02, 29.9], [3.05, 4.3, 29.06], [1.78, 4.3, 28.2], [1.78, 3.13, 27.22], [3.05, 3.5, 26.44], [3.05, 0.37, 39.86], [3.06, 4.04, 40.62], [0.53, 4.44, 39.61], [4.32, 4.29, 38.77], [4.32, 3.02, 37.88], [0.52, 3.02, 37.0], [0.52, 4.3, 36.11], [4.32, 4.3, 35.23], [4.32, 3.02, 34.34], [0.52, 3.02, 33.45], [0.52, 4.3, 32.56], [4.32, 4.3, 31.67], [4.32, 3.02, 30.78], [0.53, 3.01, 29.9], [0.52, 4.29, 29.06], [4.32, 4.29, 28.21], [4.33, 3.11, 27.2], [0.53, 3.47, 26.33], [0.52, 0.37, 39.86], [0.53, 4.04, 40.62]], "largest_force_eV_per_A": 0.04}, "notes_on_the_results": {"warnings": ["ZrO₂'s bare levels, and so the dipole, are those of its partly filled plane, and may be far from a real surface's. So may the line-up, where the crystals hardly bond.", "Alone, the slab of C has states deep in its gap, as a face that isn't fully reconstructed does. Its bare levels, the dipole and the work may therefore be far from a real surface's, and so may the line-up where the crystals hardly bond."]}, "run_times": ["structure search with the learned potential PET-MAD and D3 (114 atoms): 307 s on 16 vCPUs (Intel Xeon).", "r²SCAN+rVV10 potentials and edges of a bulk crystal in our DFT code, 2 runs (2 to 12 atoms): 7 to 8 s each on 16 vCPUs (AMD EPYC, Intel Xeon).", "HSE06 band edges of a bulk crystal in our DFT code, 2 runs (2 to 12 atoms): 4 to 8 s each on 16 vCPUs (AMD EPYC).", "r²SCAN+rVV10 relaxation of a slab in our DFT code, 4 runs (42 to 114 atoms): 35 to 589 s each on 16 vCPUs (AMD EPYC, Intel Xeon).", "r²SCAN+rVV10 single point of a slab in our DFT code, 3 runs (42 to 114 atoms): 17 to 40 s each on 16 vCPUs (AMD EPYC, Intel Xeon)."]}